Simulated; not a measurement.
{"material": "P6₃/mmc Ti₃Al(10-10) on I4/mmm Bi₂O₂Se(112)", "family": "metals on semiconductors and insulators", "design": {"substrate": "Bi2O2Se", "film": "Ti3Al", "fit": 1}, "method": "One abrupt interface between two stoichiometric slabs in vacuum, at 0 K, with the film strained to the substrate. Indices are on the axes of each space group's standard setting. Each crystal was relaxed beforehand in r²SCAN+rVV10 in VASP. The learned potential PET-MAD ranked its faces and endings, and with D3 chose the arrangement, and but for magnetic metals and some other magnets set the film's thinning and inner displacements and each slab's far face, which DFT holds as they are. r²SCAN+rVV10 in our DFT code (PAW, 480 eV, dipole correction) relaxed up to 6 Å on each side of the interface, and the same atoms of each slab alone, for up to three pairs of endings. The values are those of the pair with the highest work of separation less the cost of its two cuts, which is the potential's less what the bare slabs gain in DFT. Band edges are those of the unstrained bulk crystals in HSE06, plus any spin–orbit shift from r²SCAN in VASP, lined up by the atoms' potentials in each slab's middle, and followed to the interface along any field there.", "check_against_measurements": {"summary": "The barriers were compared with published measurements on 249 pairs, whatever face was measured and with a pair's two barriers related by its measured gap, and were 0.45 eV off for electrons and 0.53 for holes (root mean square), with the largest misses on wide gaps. Their differences between two substrates under one metal beat predicting none, though for electrons only narrowly without the gaps of over 5 eV, but those between two metals on one substrate didn't: they were 0.44 eV off against 0.38, though 70% of those measured at 0.2 eV or more had the right sign. The works were compared with those of 62 pairs, mostly from liquid drops on ceramics or glass and then raised by 28% (the median by which the solid metals' calculated surface energies exceed their liquids' measured surface tensions), and were 0.76 J/m² too high on average, most of all on nitrides, SiC and diamond, and their differences were worse than predicting none (1.04 against 0.54 J/m²). The dipole is unchecked. Where two metals' barriers were calculated to differ by 0.65 eV or more, the measured difference was typically a third of that, so a ranking of metals is the calculation's, and may not hold in real contacts. The 25 electron barriers that were calculated at 0.6 eV or less, with 1.5 eV or more for holes, were 0.5 eV too low on average. About a fifth of the library was added after this comparison: most of its magnets, ordered alloys and semimetals, every crystal of over 24 atoms, and those with Pr, Nd or a noble gas. Eleven electron barriers with those metals, seven of them Cr's, were then 0.77 eV off, or 0.43 without Cr on BN, which was 2.2 eV too low. Three more were stopped unfinished.", "properties": {"electron barrier": {"bar": "missed, with an error in a change of substrate of 0.63 eV, against a bar of 0.40 and 1.31 for predicting no change", "least_change_taken_as_resolved": "0.65 eV"}, "hole barrier": {"bar": "missed, with an error in a change of substrate of 0.80 eV, against a bar of 0.40 and 1.71 for predicting no change", "least_change_taken_as_resolved": "0.8 eV"}}, "failed": {"a barrier's change between two metals on one substrate": "an error of 0.44 eV, against a bar of 0.40 and 0.38 for predicting no change", "work of separation": "an error in a change of 1.04 J/m², against a bar of 0.45 and 0.54 for predicting no change"}}, "warnings": ["Nothing tests how far the two crystals would react in time, or whether this interface could be grown. Other faces, endings or oxygen contents can give very different values."], "caution": "Some of these results are doubtful; see the notes after them.", "substrate": {"formula": "Bi2O2Se", "space_group": "I4/mmm", "lattice_lengths_A": [3.884, 3.884, 12.224], "face": "(112)", "cells_in_the_ending": 1, "outer_planes_before_relaxing": "Bi, O₂Se at 0.7 Å, Bi at 1.5 Å, Bi at 2.5 Å", "on_the_relaxed_bare_face": "each element's outermost atom lies at a depth of 0.0 Å for Bi, 0.4 Å for O and 0.4 Å for Se", "r2scan_rvv10_gap_without_spin_orbit_coupling_eV": 0.85, "spin_orbit_coupling_included": true, "bare_ionisation_energy_eV": 5.27}, "film": {"formula": "Ti3Al", "space_group": "P6_3/mmc", "lattice_lengths_A": [5.74, 5.74, 4.624], "face": "(10-10)", "cells_in_the_ending": 1, "outer_planes_before_relaxing": "Ti₂, TiAl at 0.8 Å, TiAl at 2.5 Å", "on_the_relaxed_bare_face": "each element's outermost atom lies at a depth of 0.0 Å for Ti and 0.8 Å for Al", "note": "The lattice lengths are the unstrained crystal's, and the bare levels the strained film's.", "bare_work_function_eV": 3.39}, "fit": "3 cells of Ti₃Al(10-10) on 2 of Bi₂O₂Se(112), with [1-210] along [1-10], in 73.6 Å² and 162 atoms; the film is strained by −3.4% and −4.3% in the plane and +4.0% along its normal", "values": {"hole_barrier_eV": 1.58, "work_of_separation_J_per_m2": 3.55, "shortest_distance_across_A": 1.85, "interface_dipole_eV": -0.3}, "standard_errors": {"hole_barrier_eV": 0.63, "interface_dipole_eV": 0.63}, "definitions": {"hole_barrier_eV": "The Fermi level less the substrate's valence edge.", "work_of_separation_J_per_m2": "The energy to part the interface into two relaxed slabs, with the film still strained.", "shortest_distance_across_A": "The shortest distance between an atom of the substrate and one of the film.", "interface_dipole_eV": "How far joining raises the film's levels against the substrate's, from where a common vacuum level puts them.", "standard_errors": "Rough allowances for tied endings, a field in a slab, charge in r²SCAN's bands or a semimetal's gap on the k-mesh. They aren't statistical, and leave out the method's own error."}, "search": ["the learned potential PET-MAD, with D3's dispersion, relaxed 32 placings of 2 pairs of endings, and has a work of separation of 3.77 J/m² for this one", "Bi₂O₂Se ends, before relaxing and in one cell of its face, in Bi, O₂Se at 0.7 Å, Bi at 1.5 Å, Bi at 2.5 Å", "Ti₃Al ends, before relaxing and in one cell of its face, in Ti₂, TiAl at 0.8 Å, TiAl at 2.5 Å"], "bonding": "shortest distance across 1.85 Å (Ti–O, the film's atom first); contacts within 1.17 times their covalent radii and 0.7 Å of both atoms' shortest: Ti–O 12.2 per nm² at 1.85–1.95 Å, Ti–Se 8.1 per nm² at 2.48–2.76 Å, Al–Se 1.4 per nm² at 2.60 Å, Ti–Bi 4.1 per nm² at 2.84–3.10 Å", "structure": {"cell_A": [[5.494, 0.0, 0.0], [0.0, 13.402, 0.0], [0.0, 0.0, 50.4]], "symbols": "Bi O O Se Bi Bi O O Se Bi Bi O O Se Bi Bi O O Se Bi Bi O O Se Bi Bi O O Se Bi Bi O O Se Bi Bi O O Se Bi Bi O O Se Bi Bi O O Se Bi Bi O O Se Bi Bi O O Se Bi Bi O O Se Bi Bi O O Se Bi Bi O O Se Bi Bi O O Se Bi Bi O O Se Bi Bi O O Se Bi Ti Ti Al Ti Ti Al Ti Ti Ti Ti Al Ti Ti Al Ti Ti Ti Ti Al Ti Ti Al Ti Ti Ti Ti Al Ti Ti Al Ti Ti Ti Ti Al Ti Ti Al Ti Ti Ti Ti Al Ti Ti Al Ti Ti Ti Ti Al Ti Ti Al Ti Ti Ti Ti Al Ti Ti Al Ti Ti Ti Ti Al Ti Ti Al Ti Ti", "substrate_atoms": 90, "positions_from_the_learned_potential_A": [[2.74, 0.8, 6.94], [4.05, 5.79, 7.27], [1.43, 5.79, 7.27], [5.49, 2.23, 7.3], [2.74, 4.15, 7.91], [5.49, 6.31, 8.86], [1.4, 4.52, 9.68], [4.09, 4.52, 9.68], [2.75, 1.18, 9.66], [0.0, 2.85, 10.36], [2.75, 5.12, 11.46], [4.12, 3.41, 12.19], [1.37, 3.41, 12.19], [5.49, 0.05, 12.19], [2.75, 1.69, 12.93], [5.49, 3.99, 13.96], [1.37, 2.28, 14.7], [4.12, 2.28, 14.7], [2.75, 5.63, 14.7], [5.49, 0.57, 15.44], [2.75, 2.87, 16.47], [4.12, 1.15, 17.2], [1.37, 1.15, 17.2], [5.49, 4.5, 17.2], [2.75, 6.14, 17.94], [5.49, 1.74, 18.97], [1.37, 0.03, 19.71], [4.12, 0.03, 19.71], [2.75, 3.38, 19.71], [5.49, 5.01, 20.45], [2.75, 0.61, 21.48], [4.12, 5.6, 22.22], [1.37, 5.6, 22.22], [5.49, 2.25, 22.22], [2.7, 4.0, 22.97], [5.46, 6.7, 23.92], [1.32, 4.47, 24.87], [4.01, 4.46, 24.92], [2.84, 1.03, 24.73], [5.39, 2.83, 25.22], [2.64, 5.39, 26.4], [4.98, 3.3, 27.78], [2.29, 3.71, 27.98], [3.57, 0.81, 28.43], [0.71, 0.56, 27.75], [2.74, 7.5, 6.94], [4.05, 12.49, 7.27], [1.43, 12.5, 7.27], [5.49, 8.93, 7.3], [2.74, 10.85, 7.91], [5.49, 13.01, 8.86], [1.4, 11.22, 9.68], [4.09, 11.22, 9.68], [2.75, 7.88, 9.66], [0.0, 9.56, 10.36], [2.75, 11.82, 11.46], [4.12, 10.11, 12.19], [1.37, 10.11, 12.19], [5.49, 6.76, 12.19], [2.75, 8.39, 12.93], [5.49, 10.69, 13.96], [1.37, 8.98, 14.7], [4.12, 8.98, 14.7], [2.75, 12.33, 14.7], [5.49, 7.27, 15.44], [2.75, 9.57, 16.47], [4.12, 7.85, 17.2], [1.37, 7.85, 17.2], [5.49, 11.2, 17.2], [2.75, 12.84, 17.94], [5.49, 8.44, 18.97], [1.37, 6.73, 19.71], [4.12, 6.73, 19.71], [2.75, 10.08, 19.71], [5.49, 11.72, 20.45], [2.75, 7.32, 21.48], [4.12, 12.3, 22.22], [1.37, 12.3, 22.22], [5.49, 8.95, 22.22], [2.76, 10.54, 22.91], [0.03, 12.8, 23.93], [1.42, 11.13, 24.76], [4.17, 11.12, 24.56], [2.75, 7.69, 24.62], [5.41, 9.53, 26.06], [2.9, 11.93, 26.2], [2.38, 11.34, 28.61], [5.06, 10.82, 29.25], [5.19, 6.13, 28.16], [2.52, 8.92, 27.66], [3.64, 0.82, 43.46], [1.03, 0.81, 43.46], [5.08, 11.98, 42.64], [2.34, 11.98, 42.42], [5.08, 0.82, 41.09], [2.33, 0.81, 40.91], [3.71, 11.98, 39.99], [0.96, 11.98, 39.99], [0.96, 0.82, 38.39], [3.7, 0.81, 38.39], [2.33, 11.98, 37.47], [5.08, 11.98, 37.34], [2.33, 0.81, 35.9], [5.08, 0.81, 35.77], [0.96, 11.98, 34.85], [3.71, 11.99, 34.85], [3.7, 0.85, 33.21], [0.94, 0.86, 33.25], [5.09, 12.02, 32.34], [2.35, 12.03, 32.14], [5.07, 0.9, 30.65], [2.25, 0.91, 30.68], [3.72, 12.05, 29.73], [1.02, 11.91, 29.71], [3.64, 5.28, 43.46], [1.03, 5.28, 43.46], [5.08, 3.05, 42.64], [2.34, 3.05, 42.42], [5.08, 5.28, 41.09], [2.33, 5.28, 40.91], [3.71, 3.04, 39.99], [0.96, 3.05, 39.99], [0.96, 5.29, 38.39], [3.7, 5.28, 38.39], [2.33, 3.05, 37.47], [5.08, 3.05, 37.34], [2.33, 5.28, 35.9], [5.08, 5.28, 35.77], [0.96, 3.04, 34.85], [3.71, 3.05, 34.85], [3.72, 5.26, 33.26], [0.96, 5.25, 33.27], [5.06, 3.05, 32.27], [2.31, 3.09, 32.01], [5.1, 5.22, 30.75], [2.35, 5.3, 30.68], [3.68, 3.24, 29.18], [0.84, 3.24, 29.04], [3.64, 9.75, 43.46], [1.03, 9.75, 43.46], [5.08, 7.52, 42.64], [2.34, 7.51, 42.42], [5.08, 9.75, 41.09], [2.33, 9.75, 40.91], [3.71, 7.51, 39.99], [0.96, 7.52, 39.99], [0.96, 9.76, 38.39], [3.7, 9.74, 38.39], [2.33, 7.52, 37.47], [5.08, 7.52, 37.34], [2.33, 9.75, 35.9], [5.08, 9.75, 35.77], [0.96, 7.51, 34.85], [3.71, 7.52, 34.85], [3.73, 9.74, 33.26], [0.97, 9.74, 33.26], [5.1, 7.47, 32.33], [2.35, 7.48, 32.22], [5.11, 9.64, 30.76], [2.36, 9.68, 30.78], [3.75, 7.45, 29.74], [1.03, 7.49, 29.71]], "relaxed_positions_A": [[2.74, 0.8, 6.94], [4.05, 5.79, 7.27], [1.43, 5.79, 7.27], [5.49, 2.23, 7.3], [2.74, 4.15, 7.91], [5.49, 6.31, 8.86], [1.4, 4.52, 9.68], [4.09, 4.52, 9.68], [2.75, 1.18, 9.66], [0.0, 2.85, 10.36], [2.75, 5.12, 11.46], [4.12, 3.41, 12.19], [1.37, 3.41, 12.19], [5.49, 0.05, 12.19], [2.75, 1.69, 12.93], [5.49, 3.99, 13.96], [1.37, 2.28, 14.7], [4.12, 2.28, 14.7], [2.75, 5.63, 14.7], [5.49, 0.57, 15.44], [2.75, 2.87, 16.47], [4.12, 1.15, 17.2], [1.37, 1.15, 17.2], [5.49, 4.5, 17.2], [2.75, 6.14, 17.94], [5.49, 1.74, 18.97], [1.37, 0.03, 19.71], [4.12, 0.03, 19.71], [2.75, 3.38, 19.71], [5.49, 5.01, 20.45], [2.75, 0.61, 21.48], [4.12, 5.6, 22.22], [1.37, 5.6, 22.22], [5.49, 2.25, 22.22], [2.7, 4.05, 23.04], [5.45, 6.77, 23.97], [1.3, 4.51, 24.99], [3.99, 4.53, 25.02], [2.83, 1.06, 24.71], [5.36, 2.93, 25.46], [2.62, 5.46, 26.47], [5.08, 3.35, 27.7], [2.38, 3.76, 27.93], [3.62, 0.87, 28.42], [0.8, 0.61, 27.82], [2.74, 7.5, 6.94], [4.05, 12.49, 7.27], [1.43, 12.5, 7.27], [5.49, 8.93, 7.3], [2.74, 10.85, 7.91], [5.49, 13.01, 8.86], [1.4, 11.22, 9.68], [4.09, 11.22, 9.68], [2.75, 7.88, 9.66], [0.0, 9.56, 10.36], [2.75, 11.82, 11.46], [4.12, 10.11, 12.19], [1.37, 10.11, 12.19], [5.49, 6.76, 12.19], [2.75, 8.39, 12.93], [5.49, 10.69, 13.96], [1.37, 8.98, 14.7], [4.12, 8.98, 14.7], [2.75, 12.33, 14.7], [5.49, 7.27, 15.44], [2.75, 9.57, 16.47], [4.12, 7.85, 17.2], [1.37, 7.85, 17.2], [5.49, 11.2, 17.2], [2.75, 12.84, 17.94], [5.49, 8.44, 18.97], [1.37, 6.73, 19.71], [4.12, 6.73, 19.71], [2.75, 10.08, 19.71], [5.49, 11.72, 20.45], [2.75, 7.32, 21.48], [4.12, 12.3, 22.22], [1.37, 12.3, 22.22], [5.49, 8.95, 22.22], [2.75, 10.53, 22.96], [0.02, 12.84, 23.9], [1.42, 11.14, 24.72], [4.17, 11.12, 24.56], [2.73, 7.74, 24.56], [5.45, 9.64, 26.15], [2.88, 11.96, 26.18], [2.47, 11.36, 28.52], [5.06, 10.76, 29.25], [5.25, 6.17, 28.18], [2.6, 8.82, 27.67], [3.69, 0.82, 43.5], [1.09, 0.82, 43.5], [5.14, 11.98, 42.67], [2.39, 11.98, 42.45], [5.14, 0.82, 41.12], [2.39, 0.81, 40.94], [3.77, 11.98, 40.02], [1.01, 11.98, 40.02], [1.02, 0.82, 38.43], [3.76, 0.81, 38.43], [2.39, 11.98, 37.51], [5.14, 11.98, 37.37], [2.39, 0.82, 35.93], [5.14, 0.81, 35.8], [1.01, 11.98, 34.88], [3.77, 11.99, 34.88], [3.76, 0.85, 33.25], [1.0, 0.86, 33.3], [5.15, 12.03, 32.32], [2.4, 12.04, 32.13], [5.14, 0.88, 30.68], [2.33, 0.9, 30.67], [3.78, 12.06, 29.67], [1.06, 11.83, 29.62], [3.69, 5.28, 43.5], [1.09, 5.28, 43.5], [5.14, 3.05, 42.67], [2.39, 3.05, 42.45], [5.14, 5.28, 41.12], [2.39, 5.28, 40.94], [3.77, 3.05, 40.02], [1.01, 3.05, 40.02], [1.02, 5.29, 38.43], [3.76, 5.28, 38.43], [2.39, 3.05, 37.51], [5.14, 3.05, 37.37], [2.39, 5.28, 35.93], [5.14, 5.28, 35.8], [1.01, 3.04, 34.88], [3.77, 3.05, 34.88], [3.77, 5.25, 33.29], [1.02, 5.24, 33.3], [5.12, 3.04, 32.25], [2.37, 3.07, 32.02], [5.17, 5.25, 30.78], [2.41, 5.3, 30.7], [3.8, 3.31, 29.17], [0.95, 3.29, 29.08], [3.69, 9.75, 43.5], [1.09, 9.75, 43.5], [5.14, 7.52, 42.67], [2.39, 7.51, 42.45], [5.14, 9.75, 41.12], [2.39, 9.75, 40.94], [3.77, 7.51, 40.02], [1.01, 7.52, 40.02], [1.02, 9.76, 38.43], [3.76, 9.74, 38.43], [2.39, 7.52, 37.51], [5.14, 7.52, 37.37], [2.39, 9.75, 35.93], [5.14, 9.75, 35.8], [1.01, 7.51, 34.88], [3.77, 7.52, 34.88], [3.77, 9.75, 33.3], [1.02, 9.75, 33.3], [5.15, 7.46, 32.39], [2.41, 7.48, 32.27], [5.13, 9.67, 30.81], [2.39, 9.7, 30.8], [3.83, 7.45, 29.84], [1.05, 7.52, 29.8]], "largest_force_eV_per_A": 0.066}, "notes_on_the_results": {"known_limit": "Against measurements of liquid metals on crystals with a gap, this method's works of separation did worse than predicting no change. They are those of ideal, clean faces, and can be many times the measured ones, above all on diamond, SiC and nitrides. Our DFT code often warns that a k-mesh, which is shifted off Γ, lacks the crystal's symmetry. For 107 bulk crystals with that warning, the HSE06 gaps were within 0.1 eV of VASP's. Its effect on the slabs is untested. ", "warnings": ["The Fermi level has reached r²SCAN's own conduction band, whose carriers hold it back, so the barriers are less sure. The edges are read just behind the relaxed atoms.", "A negative barrier's size isn't reliable, since the edges were corrected after the charge had settled, and the k-mesh misses the band's extremum. It means that there is little or no barrier, and that the other is about the gap.", "The joined cell has rearranged, moving an atom of O in Bi₂O₂Se by 2.8 Å, and another search could end elsewhere.", "The crystals have begun to react or mix, and the values include that. These atoms have lost at least half of their shortest bonds to their own crystal, and are bonded to the other: 2 O of Bi₂O₂Se (from Bi to Ti) and 2 Bi of Bi₂O₂Se (from O to Ti)."]}, "run_times": ["structure search with the learned potential PET-MAD and D3 (162 atoms): 348 s on 16 vCPUs (Intel Xeon).", "r²SCAN+rVV10 potentials and edges of a bulk crystal in our DFT code (5 atoms): 5 s on 16 vCPUs (AMD EPYC).", "HSE06 band edges of a bulk crystal in our DFT code (5 atoms): 6 s on 16 vCPUs (AMD EPYC).", "r²SCAN+rVV10 relaxation of a slab in our DFT code, 5 runs (72 to 162 atoms): 160 to 1,719 s each on 16 vCPUs (AMD EPYC).", "r²SCAN+rVV10 single point of a slab in our DFT code, 2 runs (162 atoms): 336 to 358 s each on 60 vCPUs (AMD EPYC).", "r²SCAN+rVV10 single point of a slab in our DFT code, 3 runs (72 to 90 atoms): 93 to 177 s each on 16 vCPUs (AMD EPYC, Intel Xeon)."]}